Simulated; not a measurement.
{"formula": "BaCr2S4", "space_group": "Pmmn", "property": "a calculation that gave no result", "of": {"calculation": "magnetocrystalline anisotropy", "settings": {"functional": "r2SCAN", "self-consistent": false}}, "method": {"name": "magnetocrystalline anisotropy, for the crystal as relaxed in r²SCAN", "program": "dft"}, "notes": ["The remaining notes are on the crystal's structure and ground state.", "r²SCAN can choose the wrong magnetic order, or give one to a crystal that really has none."], "caution": "The crystal's structure or ground state is in some doubt; see the notes after the results.", "structure": {"origin_choice": 2, "cell": {"a": 7.128, "b": 14.455, "c": 6.19}, "sites": [["Ba", "2a", 0.25, 0.25, 0.1391], ["Ba", "2b", 0.25, 0.75, 0.4689], ["Cr", "4c", 0, 0, 0], ["Cr", "4e", 0.25, 0.0019, 0.4971], ["S", "4e", 0.25, 0.0891, 0.826], ["S", "4e", 0.25, 0.5875, 0.1615], ["S", "8g", 0.001, 0.5905, 0.6662]], "relaxed_in": "r²SCAN", "starting_structure": "a guess, made by putting other elements into another crystal's structure, and relaxing or resizing it with learned potentials"}, "ground_state": {"method": "r²SCAN", "program": "dft", "energy_above_hull_meV_per_atom": 0, "magnetic_order": "antiferromagnetic", "kind_of_order_is_decided_in_this_method": false}, "notes_on_the_results": {"notes": ["The anisotropy is not settled, since the spins' response to spin–orbit coupling comes out unstable. An unstable response may be the method's fault, or the calculated collinear order may be no minimum.", "The remaining notes are on the crystal's structure and ground state.", "The magnetic order is undecided, since the lowest states are too close to rank with confidence.", "The gap depends on the order: in r²SCAN and on the same k-points, another state, with a net moment of 6.0 μB per formula unit, has a gap that is 0.25 eV narrower.", "Without a U, the gap in r²SCAN of a compound with moments on an open d shell can be several times too narrow."]}, "run_times": {"this_calculation": ["r²SCAN single point with force-theorem magnetic anisotropy, stopped by an error, 3 runs (28 atoms, 18 k-points, spin-polarised): 68 s to 3.2 min each on 16 vCPUs (AMD EPYC), summing to 5.6 min."]}}